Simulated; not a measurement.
{"formula": "Bi3Mg2Sb3O14", "space_group": "R-3m", "property": "effective masses", "method": {"name": "r²SCAN without spin–orbit coupling or phonons, as the bare bands' conductivity masses, averaged over each edge's carriers at 300 K", "program": "The DFT code and BoltzTraP2 26.3.1"}, "notes": ["A carrier's mass is the harmonic mean over directions.", "The distance to the next band is the least at one k-point, among the states within 0.1 eV of the edge.", "Spin–orbit coupling on its heavy atoms can change the masses markedly.", "Coordinates of k are in the reciprocal axes of the conventional cell.", "The remaining notes are on the crystal's structure and ground state.", "With spin–orbit coupling a gap in r²SCAN is usually too narrow, so it needn't be nearer the real one than the gap without."], "caution": "Some of these results are doubtful; see the notes after them.", "values": {"electron_mass_mₑ": 0.98, "electron_masses_by_direction_mₑ": {"in the ab plane": 0.82, "along c": 1.6}, "electron_density_of_states_mass_mₑ": 0.96, "effective_density_of_conduction_states_at_300_K_per_cm3": 2.3e+19, "conduction_bottom_at": "zone-boundary point k = (0, 0, 1.5)", "distance_to_the_next_conduction_band_eV": 0.29, "hole_mass_mₑ": 4.6, "hole_masses_by_direction_mₑ": {"in the ab plane": 4.1, "along c": 5.8}, "hole_density_of_states_mass_mₑ": 8.4, "effective_density_of_valence_states_at_300_K_per_cm3": 6.1e+20, "valence_top_at": "zone-boundary point k = (0, 0.5, 1)", "distance_to_the_next_valence_band_eV": 0.1}, "structure": {"cell": {"a": 7.404, "c": 17.713}, "sites": [["Bi", "9d", 0.5, 0, 0.5], ["Mg", "3a", 0, 0, 0], ["Mg", "3b", 0, 0, 0.5], ["Sb", "9e", 0.5, 0, 0], ["O", "6c", 0, 0, 0.1113], ["O", "18h", 0.1345, 0.8655, 0.6866], ["O", "18h", 0.1426, 0.8574, 0.4419]], "relaxed_in": "r²SCAN", "starting_structure": "a guess, made by putting other elements into another crystal's structure, and relaxing or resizing it with learned potentials"}, "ground_state": {"method": "r²SCAN", "program": "dft", "energy_above_hull_meV_per_atom": 7, "magnetic_order": "none"}, "notes_on_the_results": {"notes": ["The remaining notes are on the crystal's structure and ground state.", "Without spin–orbit coupling, a wide gap in r²SCAN of an oxide of Bi is typically within about 10% of the measured edge of absorption."], "on_the_method": {"known_error": "We have no test on bands as narrow as its holes', whose masses depend strongly on the functional, and whose real carriers often hop as small polarons."}}, "run_times": {"this_property": ["r²SCAN single point with band energies, 5 runs (22 atoms, 50 k-points): from 7 s (bands at 32 k-points) to 30 s (bands at 320 k-points) on 16 vCPUs (AMD EPYC), summing to 93 s.", "BoltzTraP2, band interpolation and Boltzmann transport (22 atoms, 5 bands, 299 irreducible k-points): 4 s on 4 vCPUs (Intel Xeon).", "Together these used 25 vCPU-minutes."]}}